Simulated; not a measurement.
{"formula": "PdCuAl3", "space_group": "P3m1", "property": "plasma frequency and Fermi velocity", "method": {"name": "r²SCAN", "program": "The DFT code and BoltzTraP2 26.3.1", "known_error": "In our tests on 28 metals, its plasma frequencies missed the measured ones by 13% in the median and were mostly too high, most of all in the magnets Fe and FeSn, at 1.7 and 2.6 times the measured."}, "notes": ["BoltzTraP2 interpolated the bands from 306 irreducible k-points. The sums over the Fermi surface are at 300 K, without spin–orbit coupling. The plasma frequency is Drude's, unscreened. All electrons are taken to have one mean free path λ, which isn't calculated. Correlations that make electrons heavier are left out."], "values": {"plasma_frequency_eV": 5.87, "rms_fermi_velocity_1e5_m_per_s": 10.5, "resistivity_times_mean_free_path_1e-16_ohm_m2": 15.1, "lowest_plasma_frequency_eV": 5.16, "highest_plasma_frequency_eV": 6.19, "resistivity_times_mean_free_path_along_best_axis_1e-16_ohm_m2": 13.7, "resistivity_times_mean_free_path_along_worst_axis_1e-16_ohm_m2": 19.1}, "structure": {"cell": {"a": 4.185, "c": 5.038}, "sites": [["Pd", "1a", 0, 0, 0], ["Cu", "1b", "1/3", "2/3", 0.3054], ["Al", "1a", 0, 0, 0.5045], ["Al", "1b", "1/3", "2/3", 0.7935], ["Al", "1c", "2/3", "1/3", 0.1491]], "relaxed_in": "r²SCAN", "starting_structure": "a guess, made by putting other elements into another crystal's structure, and relaxing or resizing it with learned potentials"}, "ground_state": {"method": "r²SCAN", "program": "dft", "energy_above_hull_meV_per_atom": 0, "magnetic_order": "none"}, "notes_on_the_results": {"notes": ["The plasma frequency is 6.19 eV in the ab plane and 5.16 along c, with a root mean square of 5.87. On their own k-mesh, these sums have 0.18 states per eV and atom at the Fermi level.", "The resistivity times λ is 13.7 × 10⁻¹⁶ Ω m² in the ab plane and 19.1 along c, with a harmonic mean of 15.1."]}, "run_times": {"this_property": ["r²SCAN single point with band energies, 3 runs (5 atoms, 800 k-points): from 15 s (bands at 101 k-points) to 19 s (bands at 320 k-points) on 4 vCPUs (AMD EPYC), summing to 53 s.", "BoltzTraP2, band interpolation and Boltzmann transport, 2 runs (5 atoms, 4 bands): 9 s (306 irreducible k-points) and 10 s (101 irreducible k-points) on 4 vCPUs (AMD EPYC).", "Together these used 4.8 vCPU-minutes."]}}